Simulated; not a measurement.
{"series": "Thermal ALD from MoF6 and SiH3CH3", "what_changes": "the film or its face", "about": "These values are gathered from the members' own records, and the series may have further members that aren't given here. A pair of members is compared in the methods that have both. The methods disagree on it if two put it in opposite orders, each by more than any stated margin, and it's otherwise too close to tell if one is within that margin. Signs are counted likewise. A percentage is null where the mean size is within the margin. Agreement between methods doesn't show that they're right.", "quantities": [{"quantity": "the lowest temperature at which the film grows, limited or not, in K", "methods_and_checks": ["Our own mean-field simulations of thermal ALD on one face of the film, every 25 °C from 50 to 650 °C, with rate constants from plane-wave DFT: rev-vdW-DF2's structures and vibrations, and each functional's single points. The model has only the film's own surface and buries free carbon only where a quantity says so, so it can miss the decomposition that ends a real window. It assumes that by-products never return, so that an uphill cycle can run, that a dose of Si or B limits itself, and that just one layer of a compound film can react in a cycle, and mixes freely. It also assumes that H and a co-reactant's own species don't crowd the precursor's, though in DFT's layers they do. Many windows rest on that, so a note gives rev-vdW-DF2's value with shared crowding where it differs. Each cycle has its own list of steps, whose choice can change a carbon-bearing precursor's growth hundreds of times, and decide whether there is any. A full layer can jam, since a step's products need their whole size in it, which can give a false lack of growth. Growth can be very sensitive to those sizes: making one residue 7% smaller cut one cycle's a hundredfold, and giving fragments that differ only in H their own sizes, in place of one, moved some onsets by over 200 K, in several functionals alike. Growth counts as the film's where it's near its composition, the precursor doesn't go on depositing with its residues, and no one foreign solid stays favoured, with over one atom a nm² of its foreign elements on the face, through all the doses (in unlimited growth, the precursor's) of the last cycle, or of most of the last ones where they swing. One usually is after some dose, so a real film may be impure. Growth doesn't count as self-limited where a longer dose of the precursor, or of a co-reactant with Al or Zn, was found to raise the deposit steeply, to several layers. All four functionals put every checked deposition from a halide, a carbonyl or RuO4 too far uphill, by about half of its enthalpy's mean size, so a lack of growth, or etching, may be false even where they agree. This model missed our pass mark against published processes (70% of each outcome right, and temperatures within 50 K, better than guessing their median and 75% in order). So did an earlier version, whose cases guided its changes. It ran at its own doses, on flat faces, and is fitted to no case, but wasn't built blind to any. Growth counted, self-limited or not, at any temperature that the paper tried, unless one foreign solid stayed favoured. The figures are rev-vdW-DF2's. Its new cases are too few for a pass. Of 6 processes that grew the metal, it grew it in 3, but all of those are just old cases with one more dose. In 6 that grew an oxide or a nitride, it grew no metal, but nothing else either. For 7 precursors, its temperatures of decomposition were a mean 219 K from the published ones (42% of the absolute temperature; +162 K with its sign), or 120 K (23%; +40 K) if their carbon can become graphite, against 85 K for guessing their median. Many of the published ones are only upper bounds, and one is disputed. On the old cases, which are no test of the changes, it grew the metal in 19 of the 24 that did (RPBE in 4, and rev-vdW-DF2 in 2 if every adsorbate crowds every other), and wrongly in 3 of the 11 that didn't. It was off by 78 K (16%; +58 K) in 18 lowest reported temperatures of growth, against 47 K for guessing, and by 267 K (50%; +255 K) in 8 of decomposition, or 126 K (24%; +37 K) with graphite, against 86 K. Temperatures outside 50 to 650 °C count as those ends, and without graphite 9 of the 15 precursors didn't decompose below 650 °C. Most of the processes that grew the metal burn the ligands of Ru, Rh or Ir, and none confirms the model's growth from a chloride, or of a silicide or an aluminide. The model also missed our pass mark on published processes for Co, Cu, Ni, Pt, W and four nitrides, with no silicide or aluminide among them. They were listed beforehand, but the model was then changed after runs on closely related cycles, and a few weren't calculated. In rev-vdW-DF2 it grew the metal in 13 of 15 that did (7 if every adsorbate crowds every other, and 4 in RPBE), though two of those were only a Cu precursor's own decomposition. The count stayed at 13 until more of nitrogen's steps were added, which made it 14, but that came after these results had been seen, so the gain is no test. It grew the metal in just 2 of 12 more that had been set aside as poorer tests. It grew a conducting nitride in 2 of 10 that did, and only from 450 °C. Of 28 that gave an oxide, another nitride or nothing, it wrongly grew the conductor in 11 (4 with that crowding), and nothing in 14. With O₂ or O₃ as the only co-reactant, all 12 processes of Co, Cu, Ni and W really gave oxides, but it gave the metal in 7. It was off by a mean 122 K (23% of the absolute temperature; +89 K with its sign) in 11 lowest reported temperatures of growth, most of all on the nitrides, against 79 K for guessing their median. In 11 temperatures of decomposition, many only bounds and none on Cu or Ni, it was off by 264 K (51%; +264 K), or 135 K (26%; +84 K) with graphite, against 66 K. Those figures count as 650 °C the 2 that didn't grow below that, and the 7 that didn't decompose (1 with graphite)."], "members": [{"member": "Mo₃Si(110)", "note": "None up to 923 K in rev-vdW-DF2, r²SCAN+rVV10, optB88-vdW and RPBE. With shared crowding, 373 K. The cycles already deposit from 348 K in optB88-vdW (solid C), and only the favouring of that solid keeps this from counting. How much of it would form wasn't calculated. Near or below the simulated amounts of F*, DFT's layers rebuild the face or react, so their saturation is unsure, and a real face may go on reacting."}, {"member": "Mo₅Si₃(110)", "note": "None up to 923 K in rev-vdW-DF2, r²SCAN+rVV10, optB88-vdW and RPBE. The cycles already deposit from 498 K in optB88-vdW (solid C), and only the favouring of that solid keeps this from counting. How much of it would form wasn't calculated. MoF5 leaves as fast as its vapour pressure in the model allows at 50 to 75 °C in r²SCAN+rVV10; 50 °C in optB88-vdW. That rate is an upper bound, and the pressure can be several powers of ten off, so any etching, onset or end of growth there is unsure. At 250 °C in optB88-vdW the cycles don't settle, but swing, and their mean is given. Such swings need the model's uniform layer, and may not be real. In rev-vdW-DF2 at 325 to 400 °C a dose converts or removes nearly all of the main solid in the one layer within reach, so with a deeper reach it might go on. Near or below the simulated amounts of F*, DFT's layers rebuild the face or react, so their saturation is unsure, and a real face may go on reacting."}, {"member": "hexagonal MoSi₂(10-11)", "note": "None up to 923 K in RPBE. At 300 °C rev-vdW-DF2 favours solid SiC after SiH3CH3, by 0.41 eV an atom. The model keeps such atoms on top, for another dose to remove, so a real film may be less pure, or that solid. MoF4 leaves as fast as its vapour pressure in the model allows at 200 °C in r²SCAN+rVV10; 150 °C in optB88-vdW. That rate is an upper bound, and the pressure can be several powers of ten off, so any etching, onset or end of growth there is unsure. At 225 °C in rev-vdW-DF2; 325 °C in r²SCAN+rVV10 the cycles don't settle, but swing, and their mean is given. Such swings need the model's uniform layer, and may not be real. In rev-vdW-DF2 at 225 to 400 °C a dose converts or removes nearly all of the main solid in the one layer within reach, so with a deeper reach it might go on. Near or below the simulated amounts of F*, DFT's layers rebuild the face or react, so their saturation is unsure, and a real face may go on reacting."}, {"member": "tetragonal MoSi₂(110)", "note": "None up to 923 K in rev-vdW-DF2, r²SCAN+rVV10, optB88-vdW and RPBE. That rate is an upper bound, and the pressure can be several powers of ten off, so any etching, onset or end of growth there is unsure. Near or below the simulated amounts of F*, DFT's layers rebuild the face or react, so their saturation is unsure, and a real face may go on reacting."}, {"member": "tetragonal MoSi₂(112)", "note": "None up to 923 K in RPBE. With shared crowding, 723 K. At 350 °C rev-vdW-DF2 favours solid SiC after SiH3CH3, by 0.69 eV an atom. The model keeps such atoms on top, for another dose to remove, so a real film may be less pure, or that solid. In rev-vdW-DF2 at 275 to 400 °C a dose converts or removes nearly all of the main solid in the one layer within reach, so with a deeper reach it might go on. Near or below the simulated amounts of CHC*, F* and Si*, DFT's layers rebuild the face or react, so their saturation is unsure, and a real face may go on reacting."}]}, {"quantity": "the width of the film's window of self-limited growth up to 400 °C, in K (25 for each temperature in it)", "methods_and_checks": ["Our own mean-field simulations of thermal ALD on one face of the film, every 25 °C from 50 to 650 °C, with rate constants from plane-wave DFT: rev-vdW-DF2's structures and vibrations, and each functional's single points. The model has only the film's own surface and buries free carbon only where a quantity says so, so it can miss the decomposition that ends a real window. It assumes that by-products never return, so that an uphill cycle can run, that a dose of Si or B limits itself, and that just one layer of a compound film can react in a cycle, and mixes freely. It also assumes that H and a co-reactant's own species don't crowd the precursor's, though in DFT's layers they do. Many windows rest on that, so a note gives rev-vdW-DF2's value with shared crowding where it differs. Each cycle has its own list of steps, whose choice can change a carbon-bearing precursor's growth hundreds of times, and decide whether there is any. A full layer can jam, since a step's products need their whole size in it, which can give a false lack of growth. Growth can be very sensitive to those sizes: making one residue 7% smaller cut one cycle's a hundredfold, and giving fragments that differ only in H their own sizes, in place of one, moved some onsets by over 200 K, in several functionals alike. Growth counts as the film's where it's near its composition, the precursor doesn't go on depositing with its residues, and no one foreign solid stays favoured, with over one atom a nm² of its foreign elements on the face, through all the doses (in unlimited growth, the precursor's) of the last cycle, or of most of the last ones where they swing. One usually is after some dose, so a real film may be impure. Growth doesn't count as self-limited where a longer dose of the precursor, or of a co-reactant with Al or Zn, was found to raise the deposit steeply, to several layers. All four functionals put every checked deposition from a halide, a carbonyl or RuO4 too far uphill, by about half of its enthalpy's mean size, so a lack of growth, or etching, may be false even where they agree. This model missed our pass mark against published processes (70% of each outcome right, and temperatures within 50 K, better than guessing their median and 75% in order). So did an earlier version, whose cases guided its changes. It ran at its own doses, on flat faces, and is fitted to no case, but wasn't built blind to any. Growth counted, self-limited or not, at any temperature that the paper tried, unless one foreign solid stayed favoured. The figures are rev-vdW-DF2's. Its new cases are too few for a pass. Of 6 processes that grew the metal, it grew it in 3, but all of those are just old cases with one more dose. In 6 that grew an oxide or a nitride, it grew no metal, but nothing else either. For 7 precursors, its temperatures of decomposition were a mean 219 K from the published ones (42% of the absolute temperature; +162 K with its sign), or 120 K (23%; +40 K) if their carbon can become graphite, against 85 K for guessing their median. Many of the published ones are only upper bounds, and one is disputed. On the old cases, which are no test of the changes, it grew the metal in 19 of the 24 that did (RPBE in 4, and rev-vdW-DF2 in 2 if every adsorbate crowds every other), and wrongly in 3 of the 11 that didn't. It was off by 78 K (16%; +58 K) in 18 lowest reported temperatures of growth, against 47 K for guessing, and by 267 K (50%; +255 K) in 8 of decomposition, or 126 K (24%; +37 K) with graphite, against 86 K. Temperatures outside 50 to 650 °C count as those ends, and without graphite 9 of the 15 precursors didn't decompose below 650 °C. Most of the processes that grew the metal burn the ligands of Ru, Rh or Ir, and none confirms the model's growth from a chloride, or of a silicide or an aluminide. The model also missed our pass mark on published processes for Co, Cu, Ni, Pt, W and four nitrides, with no silicide or aluminide among them. They were listed beforehand, but the model was then changed after runs on closely related cycles, and a few weren't calculated. In rev-vdW-DF2 it grew the metal in 13 of 15 that did (7 if every adsorbate crowds every other, and 4 in RPBE), though two of those were only a Cu precursor's own decomposition. The count stayed at 13 until more of nitrogen's steps were added, which made it 14, but that came after these results had been seen, so the gain is no test. It grew the metal in just 2 of 12 more that had been set aside as poorer tests. It grew a conducting nitride in 2 of 10 that did, and only from 450 °C. Of 28 that gave an oxide, another nitride or nothing, it wrongly grew the conductor in 11 (4 with that crowding), and nothing in 14. With O₂ or O₃ as the only co-reactant, all 12 processes of Co, Cu, Ni and W really gave oxides, but it gave the metal in 7. It was off by a mean 122 K (23% of the absolute temperature; +89 K with its sign) in 11 lowest reported temperatures of growth, most of all on the nitrides, against 79 K for guessing their median. In 11 temperatures of decomposition, many only bounds and none on Cu or Ni, it was off by 264 K (51%; +264 K), or 135 K (26%; +84 K) with graphite, against 66 K. Those figures count as 650 °C the 2 that didn't grow below that, and the 7 that didn't decompose (1 with graphite)."], "members": [{"member": "Mo₃Si(110)", "note": "With shared crowding, 25 K. Near or below the simulated amounts of F*, DFT's layers rebuild the face or react, so their saturation is unsure, and a real face may go on reacting.", "rev-vdW-DF2": 0.0, "r²SCAN+rVV10": 0.0, "optB88-vdW": 0.0, "RPBE": 0.0}, {"member": "Mo₅Si₃(110)", "note": "MoF5 leaves as fast as its vapour pressure in the model allows at 50 to 75 °C in r²SCAN+rVV10; 50 °C in optB88-vdW. That rate is an upper bound, and the pressure can be several powers of ten off, so any etching, onset or end of growth there is unsure. At 250 °C in optB88-vdW the cycles don't settle, but swing, and their mean is given. Such swings need the model's uniform layer, and may not be real. In rev-vdW-DF2 at 325 to 400 °C a dose converts or removes nearly all of the main solid in the one layer within reach, so with a deeper reach it might go on. Near or below the simulated amounts of F*, DFT's layers rebuild the face or react, so their saturation is unsure, and a real face may go on reacting.", "rev-vdW-DF2": 0.0, "r²SCAN+rVV10": 0.0, "optB88-vdW": 0.0, "RPBE": 0.0}, {"member": "hexagonal MoSi₂(10-11)", "note": "At 300 °C rev-vdW-DF2 favours solid SiC after SiH3CH3, by 0.41 eV an atom. The model keeps such atoms on top, for another dose to remove, so a real film may be less pure, or that solid. MoF4 leaves as fast as its vapour pressure in the model allows at 200 °C in r²SCAN+rVV10; 150 °C in optB88-vdW. That rate is an upper bound, and the pressure can be several powers of ten off, so any etching, onset or end of growth there is unsure. At 225 °C in rev-vdW-DF2; 325 °C in r²SCAN+rVV10 the cycles don't settle, but swing, and their mean is given. Such swings need the model's uniform layer, and may not be real. In rev-vdW-DF2 at 225 to 400 °C a dose converts or removes nearly all of the main solid in the one layer within reach, so with a deeper reach it might go on. Near or below the simulated amounts of F*, DFT's layers rebuild the face or react, so their saturation is unsure, and a real face may go on reacting.", "RPBE": 0.0}, {"member": "tetragonal MoSi₂(110)", "note": "With shared crowding, 50 K. That rate is an upper bound, and the pressure can be several powers of ten off, so any etching, onset or end of growth there is unsure. Near or below the simulated amounts of F*, DFT's layers rebuild the face or react, so their saturation is unsure, and a real face may go on reacting.", "rev-vdW-DF2": 0.0, "r²SCAN+rVV10": 0.0, "optB88-vdW": 0.0, "RPBE": 0.0}, {"member": "tetragonal MoSi₂(112)", "note": "With shared crowding, 0 K. At 350 °C rev-vdW-DF2 favours solid SiC after SiH3CH3, by 0.69 eV an atom. The model keeps such atoms on top, for another dose to remove, so a real film may be less pure, or that solid. In rev-vdW-DF2 at 275 to 400 °C a dose converts or removes nearly all of the main solid in the one layer within reach, so with a deeper reach it might go on. Near or below the simulated amounts of CHC*, F* and Si*, DFT's layers rebuild the face or react, so their saturation is unsure, and a real face may go on reacting.", "RPBE": 0.0}]}]}